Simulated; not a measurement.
{"formula": "SrRhF6", "space_group": "R-3", "property": "effective masses", "method": {"name": "r²SCAN without spin–orbit coupling or phonons, as the bare bands' conductivity masses, averaged over each edge's carriers at 300 K", "program": "The DFT code and BoltzTraP2 26.3.1"}, "notes": ["A carrier's mass is the harmonic mean over directions.", "The distance to the next band is the least at one k-point, among the states within 0.1 eV of the edge.", "The masses are averaged over magnetic domains.", "A density-of-states mass is that of one band with both spins which would hold as many carriers.", "The moments are held in their order, which a real crystal may have lost at 300 K. Another order, even of nearly the same energy, can halve or double a heavy mass.", "Values are capped at 50 mₑ. A heavier mass is only rough, and the interpolation's noise can make it far too light.", "Coordinates of k are in the reciprocal axes of the conventional cell.", "The remaining notes are on the crystal's structure and ground state.", "r²SCAN can choose the wrong magnetic order, or give one to a crystal that really has none."], "caution": "Some of these results are doubtful; see the notes after them.", "structure": {"cell": {"a": 7.134, "c": 6.938}, "sites": [["Sr", "3a", 0, 0, 0], ["Rh", "3b", 0, 0, 0.5], ["F", "18f", 0.0708, 0.2361, 0.6723]], "relaxed_in": "r²SCAN", "starting_structure": "a guess, made by putting other elements into another crystal's structure, and relaxing or resizing it with learned potentials"}, "values": {"electron_mass_mₑ": 40, "electron_masses_by_direction_mₑ": {"in the ab plane": "over 50", "along c": 26}, "electron_density_of_states_mass_mₑ": 19, "effective_density_of_conduction_states_at_300_K_per_cm3": 2.1e+21, "conduction_bottom_at": "near k = (0.67, −0.63, 0.2)", "distance_to_the_next_conduction_band_of_its_spin_eV": 2.38, "distance_to_the_conduction_bottom_of_the_other_spin_eV": 2.16, "hole_mass_mₑ": 12, "hole_masses_by_direction_mₑ": {"in the ab plane": 11, "along c": 15}, "hole_density_of_states_mass_mₑ": 8.9, "effective_density_of_valence_states_at_300_K_per_cm3": 6.7e+20, "valence_top_at": "near k = (0.49, 0.38, 0.25)", "distance_to_the_next_valence_band_of_its_spin_eV": 0.03, "distance_to_the_valence_top_of_the_other_spin_eV": 0.28}, "ground_state": {"method": "r²SCAN", "program": "dft", "energy_above_hull_meV_per_atom": 0, "magnetic_order": "ferromagnetic", "kind_of_order_is_decided_in_this_method": false}, "notes_on_the_results": {"notes": ["Electrons, whose edge lies at a point near k = (0.67, −0.63, 0.2): 53 mₑ in the ab plane and 26.2 along c, with a harmonic mean of 39.7. Their density-of-states mass, that of one band with both spins which would hold as many carriers as all their valleys do, is 18.9 mₑ. At the edge's own wavevector, the next band of its spin lies 2.53 eV higher. Among the states within 0.1 eV of the edge, that vertical distance falls to about 2.38 eV. The other spin's edge lies about 2.16 eV higher.", "HSE06 puts a band edge in another valley, so the masses may differ from these.", "The gap of these bands, 0.49 eV, is well under HSE06's, 2.28, so their edges may be other states than the real ones, or have other shapes.", "The remaining notes are on the crystal's structure and ground state.", "The magnetic order is undecided, since the lowest states are too close to rank with confidence.", "A distortion to a lower symmetry strains the crystal by up to 2.6% and shifts atoms by up to 0.02 Å, which is averaged out in the structure that is given.", "Without a U, the gap in r²SCAN of a compound with moments on an open d shell can be several times too narrow.", "The ground state leaves out spin–orbit coupling, which is strong on Rh, and can change or remove the moments, and with them the order and any gap."], "on_the_method": {"known_error": "We have no test on magnets or on bands as narrow as its electrons' and holes', whose masses depend strongly on the functional, and whose real carriers often hop as small polarons."}}, "run_times": {"this_property": ["r²SCAN single point with band energies, 5 runs (8 atoms, 420 k-points, spin-polarised): from 8 s (bands at 295 k-points) to 39 s (bands at 320 k-points) on 16 vCPUs, summing to 1.9 min.", "BoltzTraP2, band interpolation and Boltzmann transport (8 atoms, 5 bands, 561 irreducible k-points): 7 s on 4 vCPUs (Intel Xeon).", "Together these used 31 vCPU-minutes."]}}